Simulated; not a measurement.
{"property": "wetting of a surface by a metal: the energies of its first pseudomorphic layers", "metal": "Os", "substrate": "Rh(100)", "series": ["Whole layers on Rh(100), by the metal", "Whole layers of Os, by the substrate"], "slab": "The slab was cut from the bulk crystal, and its lowest 2 atoms are held. Its cell has 9 atoms.", "method": "Plane-wave PAW DFT, with a dipole correction, a 18×18 k-mesh shifted off Γ and 0.15 eV of Gaussian smearing, from which the energies are extrapolated to none. r²SCAN+rVV10 (cutoff 570 eV) chose the structures. PBEsol (420 eV), rev-vdW-DF2 (420 eV) and RPBE (420 eV) relaxed those again wherever they give a value, with no wider search. Each of these has its own lattice constant. In the DFT code each final energy had a search for lower electronic states with collinear spins, which doesn't try every magnetic order. There is no spin–orbit, zero-point or thermal term, and no vibrations were calculated. The free atom is in each method's lowest state, which needn't be the real atom's.", "search": "Each layer has one atom in the face's smallest cell. It was relaxed from each deep hollow of the best stack so far. Each method then relaxed the best again from a shifted start with no symmetry, while the other places may be saddles. The buried layer began as the first, with its atom and the substrate's top one swapped. The face's smallest cell allows nothing with a longer period, such as a slightly denser or looser layer, a dislocation, a ripple, or an alloy or antiferromagnetic order within a layer, any of which could lie lower. The clean face is unreconstructed too, which favours wetting where the real one reconstructs.", "definitions": "A layer's energy is the best stack's with it less the best without it, for each atom, over the unstrained bulk metal. If the first is negative, a whole layer is lower than large islands on this bare surface, so the metal wets it in equilibrium. If it's positive, this pseudomorphic layer alone doesn't wet.", "known_errors": "This method missed our own mark against measurements. In r²SCAN+rVV10 the first layer's sign gave the observed growth in 29 of 35 pairs, and wrongly said 'wets' in 1 and 'does not wet' in 5, while guessing that metals alone are wetted gets 29. Most of the latter misses are cobalt's. Real growth needn't be in equilibrium, and no nitride or carbide was among those pairs. On twelve of their own faces, metals' layers, which should be zero, were within 0.04 eV of it (about 1% of their cohesive energies). The smallest cell can hold a layer that isn't stable. Growing a stack layer by layer can miss a lower one. ", "layers'_energies_over_the_bulk_metal_eV": {"layer 1": {"r²SCAN+rVV10": 0.82, "PBEsol": 0.76, "rev-vdW-DF2": 0.75, "RPBE": 0.8}, "layer 2": {"r²SCAN+rVV10": 0.05, "PBEsol": 0.04, "rev-vdW-DF2": 0.03, "RPBE": 0.01}, "layer 3": {"r²SCAN+rVV10": 0.21, "PBEsol": 0.19, "rev-vdW-DF2": 0.19, "RPBE": 0.19}}, "agreement_on_the_sign": {"layer 1": "all 4 methods agree", "layer 2": "too close to tell, as a value is within 0.04 eV of zero", "layer 3": "all 4 methods agree"}, "first_layer's_change_of_the_surface_energy_J_per_m2": {"r²SCAN+rVV10": 1.84, "PBEsol": 1.71, "rev-vdW-DF2": 1.65, "RPBE": 1.73}, "first_layer's_binding_against_free_atoms_eV": {"r²SCAN+rVV10": 7.74, "PBEsol": 8.7, "rev-vdW-DF2": 7.96, "RPBE": 6.79}, "first_layer_buried_under_the_substrate's_top_layer_over_lying_on_it_eV": {"r²SCAN+rVV10": -0.84, "PBEsol": -0.81, "rev-vdW-DF2": -0.78, "RPBE": -0.83}, "free_atom's_unpaired_electrons": {"r²SCAN+rVV10": 4.0, "PBEsol": 4.0, "rev-vdW-DF2": 4.0, "RPBE": 4.0}, "bulk_metal_cohesive_energy_eV": {"r²SCAN+rVV10": 8.56, "PBEsol": 9.46, "rev-vdW-DF2": 8.71, "RPBE": 7.59}, "in_r²SCAN+rVV10": {"surface_cell_ang": [[2.679, 0.0], [0.0, 2.679]], "bulk_metal": "hcp, with a = 2.731 Å and c = 4.309 Å", "principal_strains_of_the_layers_percent": {"against fcc (100) at the same volume per atom": [-0.8, -0.8]}, "clean_slab": {"work_function_eV": 5.19}, "with 1 layer": {"neighbours_beneath_from_the_first_layer_up": ["4 Rh at 2.60 Å, and straight above Rh at a depth of 3.78 Å"], "bader_charges_from_the_first_layer_up_e": [0.03], "Hirshfeld_moments_from_the_first_layer_up_muB": [0.0], "top_layer's_d_band_centre_within_-10_to_8_eV_of_the_Fermi_level_eV": -1.63, "work_function_eV": 5.61, "atoms_ang": ["Rh 0.000 0.000 2.000", "Rh 1.339 1.339 3.894", "Rh 0.000 0.000 5.781", "Rh 1.339 1.339 7.690", "Rh 0.000 0.000 9.582", "Rh 1.339 1.339 11.475", "Rh 0.000 0.000 13.373", "Rh 1.339 1.339 15.243", "Rh 0.000 0.000 17.239", "Os 1.339 1.339 19.022"]}, "with 2 layers": {"neighbours_beneath_from_the_first_layer_up": ["4 Rh at 2.71 Å, and straight above Rh at a depth of 3.86 Å", "4 Os at 2.60 Å, and straight above Rh at a depth of 3.72 Å"], "bader_charges_from_the_first_layer_up_e": [0.14, -0.06], "Hirshfeld_moments_from_the_first_layer_up_muB": [0.0, 0.0], "top_layer's_d_band_centre_within_-10_to_8_eV_of_the_Fermi_level_eV": -1.65, "work_function_eV": 5.24, "atoms_ang": ["Rh 0.000 0.000 2.000", "Rh 1.339 1.339 3.894", "Rh 0.000 0.000 5.780", "Rh 1.339 1.339 7.687", "Rh 0.000 0.000 9.578", "Rh 1.339 1.339 11.470", "Rh 0.000 0.000 13.370", "Rh 1.339 1.339 15.255", "Rh 0.000 0.000 17.178", "Os 1.340 1.340 19.119", "Os 2.679 2.679 20.894"]}, "with 3 layers": {"neighbours_beneath_from_the_first_layer_up": ["4 Rh at 2.66 Å, and straight above Rh at a depth of 3.82 Å", "4 Os at 2.73 Å, and straight above Rh at a depth of 3.83 Å", "4 Os at 2.63 Å, and straight above Os at a depth of 3.78 Å"], "bader_charges_from_the_first_layer_up_e": [0.05, 0.09, -0.07], "Hirshfeld_moments_from_the_first_layer_up_muB": [0.0, 0.0, 0.0], "top_layer's_d_band_centre_within_-10_to_8_eV_of_the_Fermi_level_eV": -1.63, "work_function_eV": 5.39, "atoms_ang": ["Rh 0.000 0.000 2.000", "Rh 1.339 1.339 3.894", "Rh 0.000 0.000 5.779", "Rh 1.339 1.339 7.685", "Rh 0.000 0.000 9.574", "Rh 1.339 1.339 11.468", "Rh 0.000 0.000 13.365", "Rh 1.339 1.339 15.245", "Rh -0.001 -0.001 17.206", "Os 1.338 1.338 19.069", "Os 2.678 2.678 21.033", "Os 4.017 4.017 22.850"]}, "with the buried layer": {"top_atoms_ang": ["Rh 0.000 0.000 13.345", "Rh 1.339 1.339 15.311", "Os 0.000 0.000 17.189", "Rh 1.339 1.339 18.973"]}}, "run_times": ["r²SCAN+rVV10 relaxation of a bulk metal in the DFT code, 2 runs (1 to 2 atoms): 9 to 18 s each on 8 vCPUs (AMD EPYC).", "r²SCAN+rVV10 relaxation of a clean slab (9 atoms): 173 s on 16 vCPUs (AMD EPYC).", "r²SCAN+rVV10 relaxation of whole layers, with the search for lower states, in the DFT code, 4 runs (10 to 12 atoms): 261 to 564 s each on 8 vCPUs (AMD EPYC).", "r²SCAN+rVV10 relaxation of whole layers from a shifted start, with no symmetry, in the DFT code, 8 runs (10 to 12 atoms): 91 to 200 s each on 8 vCPUs (AMD EPYC).", "PBEsol relaxation of a bulk metal in the DFT code, 2 runs (1 to 2 atoms): 8 to 9 s each on 8 vCPUs (AMD EPYC).", "PBEsol relaxation of a clean slab (9 atoms): 12 s on 16 vCPUs (AMD EPYC).", "PBEsol relaxation of whole layers, with the search for lower states, in the DFT code, 4 runs (10 to 12 atoms): 57 to 149 s each on 8 vCPUs (AMD EPYC).", "PBEsol relaxation of whole layers from a shifted start, with no symmetry, in the DFT code, 4 runs (10 to 12 atoms): 60 to 128 s each on 8 vCPUs (AMD EPYC).", "rev-vdW-DF2 relaxation of a bulk metal in the DFT code, 2 runs (1 to 2 atoms): 8 to 17 s each on 8 vCPUs (AMD EPYC).", "rev-vdW-DF2 relaxation of a clean slab (9 atoms): 9 s on 16 vCPUs (AMD EPYC).", "rev-vdW-DF2 relaxation of whole layers, with the search for lower states, in the DFT code, 4 runs (10 to 12 atoms): 63 to 130 s each on 8 vCPUs (AMD EPYC).", "rev-vdW-DF2 relaxation of whole layers from a shifted start, with no symmetry, in the DFT code, 4 runs (10 to 12 atoms): 52 to 136 s each on 8 vCPUs (AMD EPYC).", "RPBE relaxation of a bulk metal in the DFT code, 2 runs (1 to 2 atoms): 8 to 9 s each on 8 vCPUs (AMD EPYC).", "RPBE relaxation of a clean slab (9 atoms): 9 s on 16 vCPUs (AMD EPYC).", "RPBE relaxation of whole layers, with the search for lower states, in the DFT code, 4 runs (10 to 12 atoms): 67 to 164 s each on 8 vCPUs (AMD EPYC).", "RPBE relaxation of whole layers from a shifted start, with no symmetry, in the DFT code, 4 runs (10 to 12 atoms): 52 to 118 s each on 8 vCPUs (AMD EPYC).", "r²SCAN+rVV10 single point of a clean slab, with the search for lower states, in the DFT code (9 atoms): 167 s on 16 vCPUs (AMD EPYC).", "r²SCAN+rVV10 states of a free atom in the DFT code (1 atoms): 363 s on 8 vCPUs (AMD EPYC).", "PBEsol single point of a clean slab, with the search for lower states, in the DFT code (9 atoms): 62 s on 16 vCPUs (AMD EPYC).", "PBEsol states of a free atom in the DFT code (1 atoms): 23 s on 8 vCPUs (AMD EPYC).", "rev-vdW-DF2 single point of a clean slab, with the search for lower states, in the DFT code (9 atoms): 45 s on 16 vCPUs (AMD EPYC).", "rev-vdW-DF2 states of a free atom in the DFT code (1 atoms): 43 s on 8 vCPUs (AMD EPYC).", "RPBE single point of a clean slab, with the search for lower states, in the DFT code (9 atoms): 43 s on 16 vCPUs (AMD EPYC).", "RPBE states of a free atom in the DFT code (1 atoms): 55 s on 8 vCPUs (AMD EPYC)."]}